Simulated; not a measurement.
{"film": "amorphous In–Ga–Zn oxide (In:Ga:Zn = 2:1:1)", "defect": "one H in an oxygen vacancy", "series": "Single H atoms in oxygen vacancies in amorphous In–Ga–Zn oxide (In:Ga:Zn = 2:1:1), from site to site", "method": "Plane-wave PAW DFT in our DFT code, at the one k-point (¼, ¼, ¼) and at the film's own fixed lattice. r²SCAN found the structures, with the middle of a smooth cutoff at 330 eV in the searches and then at 540 eV. HSE06, DD-PBE0 and HISS are single points at those structures, at 510 eV. DD-PBE0 has 1/ε∞ = 0.267 of exact exchange, by the film's calculated ε∞, and HISS is a double range-separated hybrid. An even number of electrons was relaxed without spin, and then tested for a lower magnetic state in r²SCAN, but in the hybrids only at saddles with a narrow gap. \"HSE06, relaxed\" is no single point, but has each structure converged again in HSE06. At each charge DFT relaxed starting structures about the site, and for a full shell that stayed there a learned potential proposed more. The lowest form at the site was taken, which needn't be the lowest in the cell. Where hops were searched, it then settled, step by step, into any lower minimum that it reaches with its electrons kept, either over less than 0.2 eV or, if that minimum is no hop away, by a way no higher than its lowest hop. Values are for the settled form unless they say otherwise. Only forms with the H on metal were searched, and a hydroxyl beside trapped electrons may lie lower. Further electrons count as the defect's if a metal within 4.2 Å of the H has a good share of them, so their trap may be a new bond beside it. Some starts at −1 moved metals or an O by 1 to 3 Å to make room for one, and how fast such a form arises is unknown. The learned potential followed up only the first round of those starts, and only where that gave a new or lower form. A hop moves an O or H by over 1.5 Å to another site, or changes what an H is bonded to. It keeps any trapped electrons at every minimum and saddle on its way, and in r²SCAN has a barrier back of at least 0.15 eV. Its barrier is r²SCAN's highest saddle over the start, with no zero-point energy or correction for images. Where it has several, those within 0.1 eV of that one were tested too, and some lower ones, as where its prefactor is large. Its rate adds the waiting time over any of them that lengthens the wait by a quarter or more in some method. An untested one may still be the slowest. A rate is along that one way, and counts no time in any minimum but the start. A hop's end may fall further. A single hop may be undone, so these aren't the activation energies of diffusion. Climbing-image nudged elastic bands (NEBs) ran towards the likeliest neighbouring minima. A saddle was sought at each hump, and any that converged was relaxed down both sides, until saddles, or NEBs with no hump, joined the two ends, or a few rounds had run. The lowest hops found are given, with each sort of end in turn. Rates are from harmonic transition-state theory with quantum modes and no thermal expansion, times Skodje and Truhlar's tunnelling factor for a parabolic barrier. A prefactor is one saddle's rate divided by exp(−barrier/kT), so it includes the zero-point energy, which the barrier leaves out. Every method's rate has r²SCAN's prefactor, in which any other mode within 15 cm⁻¹ of zero counts as 15. The modes are the whole cell's, at the lower cutoff. Structures and charges are r²SCAN's. In, Ga and Zn count as bonded to O within 2.65, 2.35 and 2.5 Å, and to H within 2.45, 2.2 and 2.25. A bond to O is broken or made if it passes that by 0.15 Å on both sides. Coordinates are in Å from the O, the vacant site, the H or the middle of two H.", "film's_making": "The film is modelled by 8 cubic, periodic and stoichiometric cells of 171 atoms, with no surface and no hydrogen of their own. A learned potential cooled each from a melt, at 10 K/ps from 1,900 to 700 K, at no pressure. r²SCAN relaxed the cells to zero pressure, though a cube keeps a shear stress of about 1 GPa, and aged them: it put a vacancy (neutral, and +2) or a proton at each O, or a hydride beside each metal atom, relaxed, undid that and relaxed again, and kept any form that was over 0.04 eV lower with no O–O or metal–metal bond. A wider search can still find lower ones. A sputtered or ALD film isn't made so, and its structure may differ.", "known_errors": "At 34 sites r²SCAN's search was repeated with twice the effort and another seed. Of their 50 lowest barriers, 37 stayed within 0.05 eV. The rest moved by a median of 24%, and three several-fold, mostly as the defect began in another form. At the full cutoff and with opposite finite differences, 12 hops' r²SCAN prefactors moved by 0.08 of a decade (root mean square; 20%), but the harmonic approximation itself wasn't tested. Converged again in cells eight times as large, in r²SCAN at the lower cutoff, 61 barriers moved by 0.10 eV (root mean square; 12% of their mean), and most where the defect rearranges the film widely. Nine more had saddles whose filled level lay over r²SCAN's conduction edge or within 0.3 eV of it, and at least four of those ionised. Even with their electrons kept at the defect, the nine fell by 25% on average (17% in HSE06 at those structures), and two by over 75%. At the same structures, 31 r²SCAN barriers differed in VASP by 0.05 eV (root mean square; 6%). Against the RPA at the same structures, 36 barriers of defects with H were on average 12% lower in r²SCAN, and 7 to 8% in HSE06 and DD-PBE0, while HISS's scattered by 12%. For 24 of bare vacancies, the root mean square difference was 5% in HSE06 and DD-PBE0, 10% in r²SCAN and 14% in HISS.", "lab_check": "We found no measured barrier or rate that is known to be this defect's, so these values are unchecked. Models of films' anneals and transistors' drift that were built on like calculations have missed their tests against measurements.", "cell": {"atoms": "In36 Ga18 Zn18 O99", "side_Å": 13.0, "film's_density_g/cm³": 6.1}, "site": "cell 3, site 146 (InGaZn), an O that was chosen at random, apart from its cell's others", "charges": [{"charge": "+1", "start": {"vacant_O_site_in_the_perfect_film": {"its_metals_(and_how_many_O_each_has)": "Ga at 1.84 Å (5 O), Zn at 1.86 Å (4 O), In at 2.14 Å (6 O)", "Bader_charge_e": -1.29, "electron's_potential_energy_over_the_mean_at_O_eV": -0.17}, "hydrogen_is": "H on metal", "hydrogen": [{"nearest_O_Å": 2.781, "its_metals": "Zn at 1.65 Å (3 O), In at 2.04 Å (5 O)", "Bader_charge_e": -0.46}]}, "search": "66 relaxations at neighbouring places, 37 NEBs and 37 saddles", "ionising": "It can give electrons to the conduction band, as it becomes a hydroxyl. In r²SCAN the lowest such way found has its top 1.67 eV over the start. That is only an upper bound, and has no rate, since the band lies well over its true edge at this k-point.", "hops": [{"hop": "from H on metal to a hydroxyl", "saddles_on_the_way": 7, "H_moves_Å": [3.05], "film's_change": {"furthest_move": "Ga by 2.04 Å", "move_over_0.5_Å": "1 Ga, 9 O, 3 Zn and 1 In", "bonds_broken": "4 In–O, 5 Ga–O and 5 Zn–O", "bonds_made": "5 In–O, 2 Ga–O and 3 Zn–O"}, "saddle": {"its_unstable_mode_moves_most": "H", "hydrogen": [{"nearest_O_Å": 1.505, "its_metals": "Zn at 1.78 Å (2 O), Ga at 1.80 Å (3 O)", "Bader_charge_e": -0.04}], "atoms_within_3.5_Å_of_the_moving_H_xyz": "H 0.00 0.00 0.00; O -0.08 0.00 1.50; Zn 1.28 -0.32 -1.19; Ga -0.86 -1.49 -0.51; O -0.33 2.21 -0.19; O 0.55 -2.50 0.24; In 1.21 1.64 1.81; O -2.42 -1.63 0.46; In -0.86 1.78 -2.23; In 0.89 -1.75 2.27; O 2.87 0.71 -1.19; O 2.94 0.41 1.47; O -2.69 1.00 -1.86; O -1.65 -2.19 -2.04", "imaginary_wavenumber_cm⁻¹": 1126}, "end": {"hydrogen_is": "a hydroxyl", "hydrogen": [{"nearest_O_Å": 1.007, "next_O_Å": 1.67, "between_those_O_Å": 2.59, "nearest_O's_metals": "In at 2.14 Å (5 O), In at 2.27 Å (5 O), In at 2.32 Å (6 O)", "Bader_charge_e": 0.62}], "trapped_electrons": {"of_the_highest_filled_level": "Zn with 2 O has 19% (and gains 0.53 e), Ga with 3 O has 15% (and gains 0.56 e)", "closest_of_those_metals": "Zn–Ga at 2.42 Å, against 3.14 in the perfect film"}}, "end_over_the_start_eV": {"r²SCAN": -0.03, "HSE06": -0.1, "DD-PBE0": -0.11, "HISS": -0.16, "HSE06, relaxed": -0.13}, "barrier_eV": {"r²SCAN": 1.28, "HSE06": 1.33, "DD-PBE0": 1.34, "HISS": 1.36, "HSE06, relaxed": 1.29}, "barrier's_range_across_methods": {"eV": 0.08, "percent_of_their_mean": 6}, "repeats": [{"method": "Exact exchange with RPA correlation in our DFT code, on r²SCAN's orbitals, with a screening cutoff of 200 eV and at the same k-point and structures. The program warns of so coarse a mesh, but in one InGaZnO₄ cell a 2×2×2 one moved a level and two barriers by under 0.01 eV (about 1% of a barrier).", "barrier_eV": 1.51}], "zero-point_change_eV": 0.01, "rates": {"100 °C": {"prefactor_THz": 7.4, "log10_of_the_rate_per_second": {"r²SCAN": -4.5, "HSE06": -5.1, "DD-PBE0": -5.2, "HISS": -5.5, "HSE06, relaxed": -4.6}, "range_in_decades": 1.0, "H's_rate_over_D's": 2.7}, "250 °C": {"prefactor_THz": 4.8, "log10_of_the_rate_per_second": {"r²SCAN": 0.3, "HSE06": -0.2, "DD-PBE0": -0.2, "HISS": -0.4, "HSE06, relaxed": 0.2}, "range_in_decades": 0.7, "H's_rate_over_D's": 1.9}, "400 °C": {"prefactor_THz": 4.1, "log10_of_the_rate_per_second": {"r²SCAN": 3.0, "HSE06": 2.6, "DD-PBE0": 2.6, "HISS": 2.4, "HSE06, relaxed": 2.9}, "range_in_decades": 0.6, "H's_rate_over_D's": 1.7}}}, {"hop": "from H on metal to a hydroxyl", "saddles_on_the_way": 5, "H_moves_Å": [2.24], "film's_change": {"furthest_move": "O by 1.20 Å", "move_over_0.5_Å": "10 O, 3 Zn, 2 In and 1 Ga", "bonds_broken": "5 In–O, 4 Ga–O and 5 Zn–O", "bonds_made": "5 In–O and 2 Zn–O"}, "saddle": {"its_unstable_mode_moves_most": "H", "hydrogen": [{"nearest_O_Å": 1.496, "its_metals": "Zn at 1.91 Å (3 O), Ga at 1.92 Å (3 O)", "Bader_charge_e": -0.03}], "atoms_within_3.5_Å_of_the_moving_H_xyz": "H 0.00 0.00 0.00; O -0.73 -1.23 -0.42; Zn 1.82 0.48 0.34; Ga -0.40 1.22 1.42; O -1.86 0.15 1.68; O 1.59 -1.28 1.57; Ga -0.55 -1.22 -2.28; Zn 0.13 -2.59 0.94; O -2.10 2.17 -0.43; In -0.28 2.92 -0.94; O 2.88 -0.55 -0.97; In -3.03 -1.04 0.30; O 0.52 1.07 3.06; Zn 2.57 -2.17 0.05; O -0.06 3.13 1.28; O 0.72 -0.46 -3.39", "imaginary_wavenumber_cm⁻¹": 1220}, "end": {"hydrogen_is": "a hydroxyl", "hydrogen": [{"nearest_O_Å": 0.968, "next_O_Å": 2.41, "between_those_O_Å": 2.79, "nearest_O's_metals": "Ga at 1.87 Å (4 O), In at 2.29 Å (6 O)", "Bader_charge_e": 0.58}], "trapped_electrons": {"of_the_highest_filled_level": "Zn with 2 O has 19% (and gains 0.55 e), Ga with 3 O has 14% (and gains 0.58 e)", "closest_of_those_metals": "Zn–Ga at 2.45 Å, against 3.14 in the perfect film"}}, "end_over_the_start_eV": {"r²SCAN": -0.01, "HSE06": -0.13, "DD-PBE0": -0.16, "HISS": -0.33, "HSE06, relaxed": -0.16}, "barrier_eV": {"r²SCAN": 1.29, "HSE06": 1.31, "DD-PBE0": 1.31, "HISS": 1.29, "HSE06, relaxed": 1.29}, "barrier's_range_across_methods": {"eV": 0.03, "percent_of_their_mean": 2}, "zero-point_change_eV": -0.03, "rates": {"100 °C": {"prefactor_THz": 320.0, "log10_of_the_rate_per_second": {"r²SCAN": -2.9, "HSE06": -3.2, "DD-PBE0": -3.2, "HISS": -2.9, "HSE06, relaxed": -2.9}, "range_in_decades": 0.4, "H's_rate_over_D's": 3.3}, "250 °C": {"prefactor_THz": 150.0, "log10_of_the_rate_per_second": {"r²SCAN": 1.8, "HSE06": 1.6, "DD-PBE0": 1.5, "HISS": 1.8, "HSE06, relaxed": 1.8}, "range_in_decades": 0.3, "H's_rate_over_D's": 2.0}, "400 °C": {"prefactor_THz": 120.0, "log10_of_the_rate_per_second": {"r²SCAN": 4.4, "HSE06": 4.3, "DD-PBE0": 4.2, "HISS": 4.4, "HSE06, relaxed": 4.4}, "range_in_decades": 0.2, "H's_rate_over_D's": 1.7}}}, {"hop": "from H on metal to a hydroxyl", "saddles_on_the_way": 2, "H_moves_Å": [2.49], "film's_change": {"furthest_move": "O by 1.17 Å", "move_over_0.5_Å": "7 O, 2 Zn and 1 In", "bonds_broken": "3 In–O, 1 Ga–O and 4 Zn–O", "bonds_made": "2 In–O and 1 Zn–O"}, "saddle": {"its_unstable_mode_moves_most": "H", "hydrogen": [{"nearest_O_Å": 1.498, "its_metals": "Zn at 1.65 Å (2 O)", "Bader_charge_e": 0.0}], "atoms_within_3.5_Å_of_the_moving_H_xyz": "H 0.00 0.00 0.00; O 0.57 -1.21 0.67; Zn 1.10 0.98 -0.73; Ga -1.44 1.57 0.72; O -0.16 1.23 2.16; Zn 1.65 -1.92 -0.88; O -1.77 -1.54 -1.35; Zn -0.80 -2.60 0.00; O -2.57 0.08 0.90; O 2.12 -0.33 -1.86; In 0.83 -0.59 2.70; O -0.62 3.31 0.32; O 2.74 1.94 -0.58", "imaginary_wavenumber_cm⁻¹": 1234}, "end": {"hydrogen_is": "a hydroxyl", "hydrogen": [{"nearest_O_Å": 0.973, "next_O_Å": 2.43, "between_those_O_Å": 2.93, "nearest_O's_metals": "Zn at 2.11 Å (4 O), Zn at 2.20 Å (4 O), In at 2.23 Å (5 O)", "Bader_charge_e": 0.55}], "trapped_electrons": {"of_the_highest_filled_level": "Zn with 2 O has 26% (and gains 0.65 e), In with 5 O has 12% (and gains 0.41 e)", "closest_of_those_metals": "Zn–In at 2.63 Å, against 3.03 in the perfect film"}}, "end_over_the_start_eV": {"r²SCAN": 0.42, "HSE06": 0.44, "DD-PBE0": 0.47, "HISS": 0.65}, "barrier_eV": {"r²SCAN": 1.6, "HSE06": 1.77, "DD-PBE0": 1.81, "HISS": 2.04, "HSE06, relaxed": 1.74}, "barrier's_range_across_methods": {"eV": 0.44, "percent_of_their_mean": 24}, "zero-point_change_eV": -0.07, "rates": {"100 °C": {"prefactor_THz": 2500.0, "log10_of_the_rate_per_second": {"r²SCAN": -6.3, "HSE06": -8.6, "DD-PBE0": -9.1, "HISS": -12.2, "HSE06, relaxed": -8.1}, "range_in_decades": 5.9, "H's_rate_over_D's": 3.1}, "250 °C": {"prefactor_THz": 1000.0, "log10_of_the_rate_per_second": {"r²SCAN": -0.5, "HSE06": -2.1, "DD-PBE0": -2.4, "HISS": -4.7, "HSE06, relaxed": -1.8}, "range_in_decades": 4.2, "H's_rate_over_D's": 1.9}, "400 °C": {"prefactor_THz": 750.0, "log10_of_the_rate_per_second": {"r²SCAN": 2.9, "HSE06": 1.6, "DD-PBE0": 1.3, "HISS": -0.4, "HSE06, relaxed": 1.8}, "range_in_decades": 3.3, "H's_rate_over_D's": 1.7}}, "notes": ["At the end, relaxing in HSE06 led to another structure, with a move of 0.5 Å, so that has no value."]}, {"hop": "H moves among the metals", "saddles_on_the_way": 7, "H_moves_Å": [4.17], "film's_change": {"furthest_move": "O by 1.13 Å", "move_over_0.5_Å": "14 O, 1 Zn and 3 In", "bonds_broken": "6 In–O, 4 Ga–O and 4 Zn–O", "bonds_made": "4 In–O and 2 Zn–O"}, "saddle": {"its_unstable_mode_moves_most": "H", "hydrogen": [{"nearest_O_Å": 2.497, "its_metals": "Zn at 1.71 Å (3 O), Ga at 2.07 Å (3 O)", "Bader_charge_e": -0.45}], "atoms_within_3.5_Å_of_the_moving_H_xyz": "H 0.00 0.00 0.00; Zn -0.23 -1.46 -0.86; Ga -0.41 2.02 -0.12; O -2.06 1.39 -0.25; In 1.69 0.24 1.84; O 2.53 -0.16 0.02; O 0.57 2.05 1.41; O -1.16 -0.33 -2.32; Zn -1.45 -0.78 2.45; O 0.38 -1.05 2.78; O -0.41 -3.01 0.40; Zn 2.41 -1.08 -1.71; O 1.06 -2.37 -2.10; O -2.96 -1.83 -0.32", "imaginary_wavenumber_cm⁻¹": 212}, "end": {"hydrogen_is": "H on metal", "hydrogen": [{"nearest_O_Å": 2.467, "its_metals": "Zn at 1.65 Å (3 O), Zn at 1.78 Å (4 O)", "Bader_charge_e": -0.42}]}, "end_over_the_start_eV": {"r²SCAN": 1.09, "HSE06": 1.08, "DD-PBE0": 1.05, "HISS": 0.88, "HSE06, relaxed": 1.04}, "barrier_eV": {"r²SCAN": 2.29, "HSE06": 2.23, "DD-PBE0": 2.2, "HISS": 2.0, "HSE06, relaxed": 2.19}, "barrier's_range_across_methods": {"eV": 0.29, "percent_of_their_mean": 13}, "zero-point_change_eV": 0.02, "rates": {"100 °C": {"prefactor_THz": 140.0, "log10_of_the_rate_per_second": {"r²SCAN": -16.8, "HSE06": -16.0, "DD-PBE0": -15.6, "HISS": -12.9, "HSE06, relaxed": -15.5}, "range_in_decades": 3.9, "H's_rate_over_D's": 1.4}, "250 °C": {"prefactor_THz": 180.0, "log10_of_the_rate_per_second": {"r²SCAN": -7.8, "HSE06": -7.2, "DD-PBE0": -7.0, "HISS": -5.0, "HSE06, relaxed": -6.9}, "range_in_decades": 2.8, "H's_rate_over_D's": 1.3}, "400 °C": {"prefactor_THz": 190.0, "log10_of_the_rate_per_second": {"r²SCAN": -2.9, "HSE06": -2.4, "DD-PBE0": -2.2, "HISS": -0.7, "HSE06, relaxed": -2.1}, "range_in_decades": 2.2, "H's_rate_over_D's": 1.2}}}]}], "note_on_the_runs": "A run of rough relaxations has up to four, with the time of all and the steps of the longest.", "run_times": ["rough r²SCAN relaxations of a search, in our DFT code, 26 runs (171 atoms): 307 to 747 s each on 8 vCPUs (AMD EPYC, Intel Xeon).", "rough r²SCAN bands, with their saddles and descents, in our DFT code, 37 runs (171 atoms): 95 to 2,491 s each on 8 vCPUs (AMD EPYC, Intel Xeon).", "r²SCAN saddle search and single point, in our DFT code, 5 runs (171 atoms): 216 to 1,029 s each on 8 vCPUs (AMD EPYC).", "single points in HSE06, DD-PBE0, HISS, with the search for lower states, in our DFT code, 6 runs (171 atoms): 45 to 57 s each on one H100.", "HSE06 saddle search and single point, in our DFT code, 3 runs (171 atoms): 33 to 37 s each on one H100.", "r²SCAN relaxation and single point, in our DFT code, 4 runs (171 atoms): 250 to 296 s each on 8 vCPUs (AMD EPYC, Intel Xeon).", "HSE06 relaxation and single point, in our DFT code, 3 runs (171 atoms): 25 to 36 s each on one H100.", "the whole cell's rough r²SCAN force constants, by finite differences, in our DFT code, 2 runs (171 atoms): 166 to 214 s each on one H200.", "the whole cell's rough r²SCAN force constants, by finite differences, in our DFT code, 3 runs (171 atoms): 199 to 237 s each on one H100.", "single points in HSE06, DD-PBE0, HISS, with the search for lower states, in our DFT code, 2 runs (171 atoms): 50 to 108 s each on one H200.", "HSE06 saddle search and single point, in our DFT code (171 atoms): 40 s on one H200.", "HSE06 relaxation and single point, in our DFT code (171 atoms): 28 s on one H200.", "single point with r²SCAN, then the RPA, in our DFT code (171 atoms): 89 s on one H200.", "single point with r²SCAN, then the RPA, in our DFT code (171 atoms): 100 s on one H100."]}